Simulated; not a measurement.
{"formula": "Ra4Ni3CoS8", "space_group": "Amm2", "property": "Bader charges", "method": {"name": "r²SCAN, with Bader's analysis of the density", "program": "our DFT code", "known_error": "In our tests on over 100 crystals, our DFT code's and VASP's mean charges of an element differed by 0.01 e in the median, and by about 0.3 e at most, in perchlorates, where our DFT code's match a calculation with all the electrons."}, "notes": ["Sites are numbered by element in the order of the structure's list, and are given only where an element's atoms differ by 0.05 e or more.", "A Bader charge is not an oxidation state: in a salt it's usually smaller, and in an alloy it also counts how the atoms share the space.", "Our own script averages the atoms' charges, and gives any maximum of the density on a bond between two like atoms of a non-metal or metalloid to those atoms.", "Electrons between the atoms, as in an electride, count as an atom's unless the density has a maximum there.", "The values leave out spin–orbit coupling.", "The remaining notes are on the crystal's structure and ground state.", "Nearly all the compounds of Ra from which the hull is built are copies of like elements' compounds, so a missing competing phase is likelier than usual.", "Without a U, r²SCAN can turn an insulating sulfide or selenide with moments into a metal, as r²SCAN did GaV₄S₈ in our tests, though most such metals had no gap in HSE06 either.", "r²SCAN can give a metal moments that are too large, or that the real one lacks, and can choose the wrong order."], "caution": "The crystal's structure or ground state is in some doubt; see the notes after the results.", "values": {"mean_charges_e": {"Ra": 1.52, "Ni": 0.74, "Co": 0.88, "S": -1.15}, "charges_of_unlike_sites_e": {"S1": -1.3, "S2": -1.31, "S3": -0.98, "S4": -1.01, "S5": -0.99, "S6": -1.3}, "mean_basin_volumes_Å3": {"Ra": 29.4, "Ni": 11.6, "Co": 11.7, "S": 27.4}}, "structure": {"cell": {"a": 4.609, "b": 9.21, "c": 18.061}, "sites": [["Ra", "2a", 0, 0, 0], ["Ra", "2a", 0, 0, 0.4992], ["Ra", "4e", 0.5, 0.2476, 0.1971], ["Ni", "2a", 0, 0, 0.3087], ["Ni", "4e", 0.5, 0.2491, 0.3897], ["Co", "2a", 0, 0, 0.8059], ["S", "2a", 0, 0, 0.1801], ["S", "2a", 0, 0, 0.6792], ["S", "2b", 0.5, 0, 0.3483], ["S", "2b", 0.5, 0, 0.8507], ["S", "4d", 0, 0.25, 0.3497], ["S", "4e", 0.5, 0.2496, 0.5181]], "relaxed_in": "r²SCAN", "starting_structure": "a guess, made by putting other elements into another crystal's structure, with its cell estimated from like compounds, by learned potentials and a fit to DFT's volumes"}, "ground_state": {"method": "r²SCAN", "program": "our DFT code", "energy_above_hull_meV_per_atom": 22, "magnetic_order": "antiferromagnetic"}, "notes_on_the_results": {"notes": ["The remaining notes are on the crystal's structure and ground state.", "In its magnetic order, a distortion shifts atoms by up to 0.01 Å, which is averaged out in the structure that is given."]}, "run_times": {"this_property": ["Our DFT code, r²SCAN single point with Bader charges (32 atoms, 135 k-points, spin-polarised): 11 min on 16 vCPUs (Intel Xeon)."]}}